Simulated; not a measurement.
{"property": "how strain changes a point defect's energies", "host": "zinc-blende InP", "formula": "InP", "defect": "Mg on a site of In paired with Sn on a site of In", "symbol": "Mg_In–Sn_In", "method": "Plane-wave PAW DFT, in a supercell of 256 sites with one k-point away from Γ, Gaussian smearing of 0.01 eV and no symmetry, at 0 K and without vibrations, dispersion or spin–orbit coupling. Each charge starts from its own lowest site, structure and spin, which a search of many sites, rebonded shapes and random moves had found in r²SCAN and HSE06, without strain and with an older build. HSE06 relaxed the atoms to 0.005 eV/Å without strain, and to 0.01 at each strain of the series. DD-r²SCAN and r²SCAN each moved the atoms again, without strain. Each method has its own lattice and elastic constants, and its cutoff's middle is 390 eV in HSE06, 450 eV in DD-r²SCAN and 450 eV in r²SCAN. DD-r²SCAN is a dielectric-dependent global hybrid on r²SCAN, whose 10.3% of exact exchange is the inverse of r²SCAN's optical permittivity. Each relaxed cell was searched for lower electronic states. A strained one starts from the unstrained structure and magnetic order, so another form may come lower under strain. Dipoles come from the stress less the perfect supercell's, averaged over the defect's own symmetry.", "known_error": "Against measurements, and as a share of their mean size, HSE06 missed the volumes of 12 dopants in Si, Ge, GaAs and diamond by 20% on average, the pressure shifts of 16 levels in Si, Ge, GaAs and InP by 19%, and the traceless dipoles of 6 defects in Si and diamond by 26%, with every clear sign right. Most of those levels' shifts are largely the band's own. No other host was checked, and so no oxide or nitride.", "definitions": "Strain and stress are positive in tension. The conventional cell's a lies along x and its b in the plane of x and y, and tensors are listed as xx, yy, zz, yz, xz and xy. The elastic dipole is minus the formation energy's slope in the strain, with the atoms' chemical potentials fixed. The relaxation volume is that energy's slope in the pressure, where 1 Å³ is 6.24 meV/GPa. It's the crystal's change of volume at a fixed number of sites. An atom's listed neighbours are only its nearest, and may leave out bonds that are over about a tenth longer. Under biaxial strain the crystal is a film on the named plane with a free face, and under uniaxial stress a bar along the named direction with free sides, both by linear elasticity. Slopes are for the printed orientation under each equivalent plane or direction. The series takes at each sign the one that lowers the energy most, as if the defect could turn.", "notes": [], "host_crystal": {"space_group": "F-43m", "a_b_c_Å": {"HSE06": [5.902, 5.902, 5.902], "DD-r²SCAN": [5.892, 5.892, 5.892], "r²SCAN": [5.907, 5.907, 5.907]}, "volume_per_atom_Å3": {"HSE06": 25.7, "DD-r²SCAN": 25.57, "r²SCAN": 25.76}, "bulk_modulus_GPa": {"HSE06": 69, "DD-r²SCAN": 71, "r²SCAN": 68}, "elastic_constants_in_HSE06_GPa": {"C11": 100, "C12": 54, "C44": 47}, "band_gap_eV": {"HSE06": 1.36, "DD-r²SCAN": 1.53, "r²SCAN": 1.03}, "gap_under_pressure_meV_per_GPa": {"HSE06": 88.5, "DD-r²SCAN": 87.7, "r²SCAN": 85.5}}, "states": [{"charge": 0, "net_spin_μB": 0, "structure_in_HSE06": {"point_group_within_0.04_Å": "m", "in_words": "One Sn has 4 P at 2.51 to 2.54 Å, and lies on a site of In, which in the perfect crystal has 4 neighbours at a mean 2.56 Å. One Mg has 4 P at 2.52 to 2.57 Å, and lies on a site of In, which in the perfect crystal has 4 neighbours at a mean 2.56 Å.", "nearest_atoms_Å": ["Sn 1.47 0.02 -1.48", "Mg -1.47 -0.02 1.48", "P 0.01 1.45 -0.01", "P -2.94 -1.46 0.01", "P -0.01 -1.46 2.94", "P -2.92 1.46 2.92", "P 0.02 -1.46 -2.94", "P 2.95 1.46 -2.95", "P 2.94 -1.46 -0.02"]}, "Bader_charges_and_volumes_in_HSE06": "Sn +1.08 e and 22.5 Å³; Mg +1.60 e and 6.9 Å³; the perfect host's In +0.99 e and 21.4 Å³; the perfect host's P -0.99 e and 30.0 Å³", "elastic_dipole_eV": {"HSE06": [-1.1, -1.2, -1.1, 0.0, -0.1, 0.0], "DD-r²SCAN": [-1.0, -1.2, -1.0, 0.0, -0.1, 0.0], "r²SCAN": [-1.0, -1.2, -1.0, 0.0, -0.1, 0.0]}, "relaxation_volume_Å3": {"HSE06": -2.6, "DD-r²SCAN": -2.4, "r²SCAN": -2.5}, "slopes_of_the_formation_energy": {"meV_per_%_of_biaxial_strain": {"(0 0 1), (1 0 0)": {"HSE06": 12, "DD-r²SCAN": 11, "r²SCAN": 11}, "(0 1 0)": {"HSE06": 8, "DD-r²SCAN": 7, "r²SCAN": 7}}, "meV_per_%_of_strain_under_uniaxial_stress": {"[1 1 0], [1 -1 0], [0 1 1], [0 1 -1]": {"HSE06": 6, "DD-r²SCAN": 5, "r²SCAN": 5}, "[1 0 -1]": {"HSE06": 3, "DD-r²SCAN": 3, "r²SCAN": 3}, "[1 0 1]": {"HSE06": 5, "DD-r²SCAN": 4, "r²SCAN": 4}}}}], "agreement_of_the_methods": "Each of the defect's volumes and slopes has 3 methods. Of the 3 that aren't close to zero, they agree on every sign, and their range is a median 8% of the largest size.", "series_in_HSE06": {"hydrostatic_pressure": {"volume_change_%": [-1.5, 0.0, 1.5], "pressure_GPa": [1.08, 0.0, -1.0], "band_gap_eV": [1.456, 1.364, 1.272], "charge_0": {"change_in_formation_energy_meV": [-18, 0, 16], "mean_distance_from_Sn_to_its_4_nearest_P_Å": [2.521, 2.532, 2.544], "mean_distance_from_Mg_to_its_4_nearest_P_Å": [2.514, 2.531, 2.547]}}, "biaxial_strain_on_(0 0 1)_unless_another_is_named": {"strain_%": [-2.0, -1.0, 0.0, 1.0, 2.0], "stress_GPa": [-2.05, -0.99, 0.0, 0.94, 1.82], "volume_change_per_unit_strain": 0.93, "band_gap_eV": [1.398, 1.384, 1.364, 1.24, 1.119], "charge_0": {"plane": ["(0 0 1)", "(0 0 1)", null, "(0 1 0)", "(0 1 0)"], "change_in_formation_energy_meV": [-30, -13, 0, 7, 10], "mean_distance_from_Sn_to_its_4_nearest_P_Å": [2.518, 2.525, 2.532, 2.539, 2.546], "mean_distance_from_Mg_to_its_4_nearest_P_Å": [2.512, 2.521, 2.531, 2.542, 2.553]}}, "uniaxial_stress_along_[1 1 0]_unless_another_is_named": {"strain_%": [-1.0, 0.0, 1.0], "stress_GPa": [-0.97, 0.0, 0.94], "volume_change_per_unit_strain": 0.46, "band_gap_eV": [1.339, 1.364, 1.302], "charge_0": {"direction": ["[1 1 0]", null, "[1 0 -1]"], "change_in_formation_energy_meV": [-7, 0, 2], "mean_distance_from_Sn_to_its_4_nearest_P_Å": [2.529, 2.532, 2.535], "mean_distance_from_Mg_to_its_4_nearest_P_Å": [2.526, 2.531, 2.536]}}}, "run_times": ["HSE06 relaxation and search for lower states of the perfect supercell, in the DFT code (256 atoms): 72 s on one H200.", "HSE06 relaxation and search for lower states, in the DFT code (256 atoms): 79 s on one H100.", "HSE06 relaxations and searches for lower states under strain of the perfect supercell, in the DFT code, 4 runs (256 atoms): 112 to 225 s each on one H200.", "HSE06 relaxations and searches for lower states under strain of the perfect supercell, in the DFT code (256 atoms): 220 s on one H100.", "HSE06 relaxations and searches for lower states under strain, in the DFT code (256 atoms): 635 s on one H100.", "DD-r²SCAN relaxation and search for lower states of the perfect supercell, in the DFT code (256 atoms): 83 s on one H200.", "DD-r²SCAN relaxation and search for lower states, in the DFT code (256 atoms): 96 s on one H100.", "r²SCAN relaxation and search for lower states of the perfect supercell, in the DFT code (256 atoms): 167 s on 32 vCPUs (AMD EPYC).", "r²SCAN relaxation and search for lower states, in the DFT code (256 atoms): 291 s on 32 vCPUs (Intel Xeon 6975P-C)."]}